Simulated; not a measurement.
{"material": "Pnma LaFeO₃(100) on Amm2 BaTiO₃(010)", "family": "junctions of semiconductors and insulators", "design": {"substrate": "BaTiO3 Amm2", "film": "LaFeO3", "fit": 1}, "method": "One abrupt interface between two stoichiometric slabs in vacuum, at 0 K, with the film strained to the substrate. Indices are on the axes of each space group's standard setting. Each crystal was relaxed beforehand in r²SCAN+rVV10 in VASP. The learned potential PET-MAD ranked its faces and endings, and with D3 chose the arrangement, and but for magnetic metals and some other magnets set the film's thinning and inner displacements and each slab's far face, which DFT holds as they are. r²SCAN+rVV10 in our DFT code (PAW, 480 eV, dipole correction) relaxed up to 6 Å on each side of the interface, and the same atoms of each slab alone, for up to three pairs of endings. The values are those of the pair with the highest work of separation less the cost of its two cuts, which is the potential's less what the bare slabs gain in DFT. Band edges are those of the unstrained bulk crystals in HSE06, plus any spin–orbit shift from r²SCAN in VASP, lined up by the atoms' potentials in each slab's middle, and followed to the interface along any field there.", "check_against_measurements": {"summary": "The valence offsets were compared with published measurements on 103 pairs, whatever face was measured, and the conduction offsets on 40, many of them derived from measured gaps. They were 0.91 and 0.93 eV off (root mean square). Half of the valence offsets were within 0.38 eV, but 19 missed by over 1 eV, and the worst by 3.9 eV. Sorted afterwards, those with a face that is said to be made neutral by a partly filled plane, or with a warning of a field, did no better than predicting no change, and those with a gap of over 6 eV were about 1.2 eV off. The work and the dipole are unchecked. About a fifth of the library was added after this comparison: most of its magnets, ordered alloys and semimetals, every crystal of over 24 atoms, and those with Pr, Nd or a noble gas.", "properties": {"valence offset": {"bar": "missed, with a mean error in a change of 0.92 eV, against a bar of 0.35 and 1.76 for predicting no change", "least_change_taken_as_resolved": "0.95 eV"}, "conduction offset": {"bar": "missed, with a mean error in a change of 0.70 eV, against a bar of 0.35 and 1.42 for predicting no change", "least_change_taken_as_resolved": "0.95 eV"}}}, "warnings": ["HSE06 can miss a magnet's gap by over 1 eV. It makes those of iron(III)'s and chromium(III)'s oxides too wide, and those of manganese(II)'s compounds too narrow.", "Nothing tests how far the two crystals would react in time, or whether this interface could be grown. Other faces, endings or oxygen contents can give very different values."], "caution": "Some of these results are doubtful; see the notes after them.", "substrate": {"formula": "BaTiO3", "space_group": "Amm2", "lattice_lengths_A": [3.972, 5.668, 5.683], "face": "(010)", "cells_in_the_ending": 1, "outer_planes_before_relaxing": "O, BaTiO at 1.4 Å, O₂ at 2.8 Å (the cut goes through a plane of O₂, and leaves it partly filled, with O)", "on_the_relaxed_bare_face": "each element's outermost atom lies at a depth of 0.0 Å for O, 1.1 Å for Ba and 1.2 Å for Ti", "hse06_gap_eV": 3.52, "r2scan_rvv10_gap_without_spin_orbit_coupling_eV": 2.44, "spin_orbit_coupling_included": true, "bare_ionisation_energy_eV": 6.99, "bare_electron_affinity_eV": 3.48}, "film": {"formula": "LaFeO3", "space_group": "Pnma", "lattice_lengths_A": [5.544, 7.82, 5.533], "face": "(100)", "cells_in_the_ending": 1, "outer_planes_before_relaxing": "O, O at 0.4 Å, LaFe₂O₂ at 1.5 Å, La at 1.7 Å (the cut goes through a plane of O₂, and leaves it partly filled, with O)", "on_the_relaxed_bare_face": "each element's outermost atom lies at a depth of 0.0 Å for O, 1.0 Å for Fe and 1.0 Å for La", "space_group_note": "The group is that without the spins. The cell was relaxed in a magnetic order of lower symmetry.", "note": "The lattice lengths are the unstrained crystal's, and the bare levels the strained film's.", "hse06_gap_eV": 3.66, "r2scan_rvv10_gap_without_spin_orbit_coupling_eV": 1.7, "spin_orbit_coupling_included": false, "bare_ionisation_energy_eV": 6.53, "bare_electron_affinity_eV": 2.87}, "fit": "1 cell of LaFeO₃(100) on 2 of BaTiO₃(010), with [001] along [001], in 45.1 Å² and 140 atoms; the film is strained by +2.7% and +1.6% in the plane and −1.6% along its normal", "values": {"valence_offset_eV": 0.74, "conduction_offset_eV": 0.89, "work_of_separation_J_per_m2": 2.8, "shortest_distance_across_A": 1.92, "interface_dipole_eV": 0.28, "alignment": "staggered (type II), with the lower conduction edge in BaTiO₃ and the higher valence edge in LaFeO₃"}, "standard_errors": {"work_of_separation_J_per_m2": 0.04, "valence_offset_eV": 0.01, "conduction_offset_eV": 0.01, "interface_dipole_eV": 0.01, "shortest_distance_across_A": 0.04}, "definitions": {"valence_offset_eV": "The film's valence edge less the substrate's.", "conduction_offset_eV": "The film's conduction edge less the substrate's.", "work_of_separation_J_per_m2": "The energy to part the interface into two relaxed slabs, with the film still strained.", "shortest_distance_across_A": "The shortest distance between an atom of the substrate and one of the film.", "interface_dipole_eV": "How far joining raises the film's levels against the substrate's, from where a common vacuum level puts them.", "standard_errors": "Rough allowances for tied endings, a field in a slab, charge in r²SCAN's bands or a semimetal's gap on the k-mesh. They aren't statistical, and leave out the method's own error."}, "search": ["the learned potential PET-MAD, with D3's dispersion, relaxed 32 placings of 2 pairs of endings, and has a work of separation of 2.98 J/m² for this one", "BaTiO₃ ends, before relaxing and in one cell of its face, in O, BaTiO at 1.4 Å, O₂ at 2.8 Å (the cut goes through a plane of O₂, and leaves it partly filled, with O)", "LaFeO₃ ends, before relaxing and in one cell of its face, in O, O at 0.4 Å, LaFe₂O₂ at 1.5 Å, La at 1.7 Å (the cut goes through a plane of O₂, and leaves it partly filled, with O)", "the potential has no spin, and was given Ga in place of Fe"], "other_endings": ["in the same DFT with LaFeO₃ ending in O₂, LaFe₂O₂ at 1.2 Å, La at 1.4 Å, O₂ at 2.4 Å, which ranks 0.15 J/m² behind: valence offset +0.77 eV, conduction offset +0.91 eV, dipole +0.26 eV and work of separation 2.72 J/m², with a bare ionisation energy of 6.48 eV for LaFeO₃ and O–Ti nearest across (its joined cell's furthest atom, of O, moved 0.22 Å)", "another pair of endings ties with the first, in this ranking or in the potential's alone, so its values could have come first"], "bonding": "shortest distance across 1.92 Å (O–Ti, the film's atom first); contacts within 1.17 times their covalent radii and 0.7 Å of both atoms' shortest: O–Ti 4.4 per nm² at 1.92–1.95 Å, Fe–O 4.4 per nm² at 2.02–2.07 Å, La–O 8.9 per nm² at 2.60–2.76 Å, O–Ba 4.4 per nm² at 2.88–2.90 Å", "magnetism": ["bulk LaFeO₃ is antiferromagnetic, with 4.0 µB on Fe, which came lowest from 4 collinear starts in VASP's r²SCAN before it was relaxed, by 93 meV for each magnetic atom; longer and non-collinear orders weren't tried, and the real crystal's may differ", "in our DFT code's spheres, which differ from VASP's, its magnetic atoms nearest the interface have 3.8 µB on Fe, against 3.6 µB on Fe at the bare face; inside the slab they have 3.8 µB on Fe", "LaFeO₃'s cells are counted as magnetic ones, and its slab's moments needn't cancel", "LaFeO₃'s edges leave out spin–orbit coupling", "with spins started as in the bulk, the joined cell has 0.0 µB, and its parts 0.0"], "moments_of_the_structures_atoms_bohr_magnetons": [0.0, -0.0, -0.0, 0.0, -0.0, 0.0, 0.0, 0.0, 0.0, 0.0, 0.0, -0.0, 0.0, 0.0, 0.0, 0.0, 0.0, 0.0, 0.0, 0.0, 0.0, -0.0, 0.0, 0.0, 0.0, 0.0, 0.0, 0.0, -0.0, 0.0, 0.0, -0.0, 0.02, 0.0, 0.09, 0.0, -0.0, -0.0, 0.0, 0.0, 0.0, -0.0, -0.0, 0.0, -0.0, -0.0, 0.0, -0.0, 0.0, -0.0, -0.0, 0.0, -0.0, 0.0, -0.0, -0.0, 0.0, -0.0, 0.0, -0.0, -0.0, 0.0, -0.0, 0.0, -0.0, -0.0, 0.0, -0.02, -0.0, -0.07, -0.2, 0.2, -0.0, 0.03, 3.52, -3.51, -0.13, 0.0, -0.07, 0.09, 0.14, 0.06, -0.0, -0.04, -3.69, 3.67, -0.02, -0.0, -0.04, -0.02, 0.01, -0.06, -0.0, -0.0, 3.79, -3.75, -0.0, -0.0, 0.01, 0.01, 0.01, 0.01, -0.0, -0.01, -3.79, 3.79, -0.01, -0.0, 0.0, 0.0, 0.0, 0.0, -0.0, -0.0, 3.79, -3.79, -0.01, 0.0, 0.01, 0.0, 0.0, -0.0, -0.0, 0.0, -3.78, 3.78, -0.0, -0.0, -0.01, 0.01, -0.02, 0.02, 0.0, -0.0, 3.8, -3.8, 0.01, -0.0, 0.08, -0.1], "structure": {"cell_A": [[0.0, 5.683, 0.0], [-7.943, 0.0, 0.0], [0.0, 0.0, 51.84]], "symbols": "O Ba Ti O O O Ba Ti O O O Ba Ti O O O Ba Ti O O O Ba Ti O O O Ba Ti O O O Ba Ti O O O Ba Ti O O O Ba Ti O O O Ba Ti O O O Ba Ti O O O Ba Ti O O O Ba Ti O O O Ba Ti O O O O La O Fe Fe O La O O O O La O Fe Fe O La O O O O La O Fe Fe O La O O O O La O Fe Fe O La O O O O La O Fe Fe O La O O O O La O Fe Fe O La O O O O La O Fe Fe O La O O", "substrate_atoms": 70, "positions_from_the_learned_potential_A": [[-1.99, 1.42, 6.82], [-3.97, 0.01, 7.87], [-1.98, 2.63, 8.06], [-3.98, 3.01, 7.97], [-1.99, 1.51, 9.48], [-1.99, 4.43, 9.36], [-3.97, 2.85, 10.86], [-1.98, 5.6, 10.8], [-3.97, 0.06, 10.81], [-1.99, 4.35, 12.22], [-1.99, 1.51, 12.27], [-3.97, 0.01, 13.66], [-1.99, 2.78, 13.66], [-3.97, 2.92, 13.66], [-1.99, 1.51, 15.06], [-1.99, 4.35, 15.1], [-3.97, 2.85, 16.5], [-1.99, 5.62, 16.5], [-3.97, 0.08, 16.5], [-1.99, 4.35, 17.89], [-1.99, 1.51, 17.94], [-3.97, 0.01, 19.33], [-1.99, 2.78, 19.33], [-3.97, 2.92, 19.33], [-1.98, 1.52, 20.73], [-1.97, 4.37, 20.78], [-3.98, 2.86, 22.16], [-2.05, 5.64, 22.16], [-3.93, 0.07, 22.17], [-1.95, 4.35, 23.55], [-1.99, 1.52, 23.61], [-3.98, 0.04, 24.99], [-2.04, 2.85, 25.01], [-3.95, 2.98, 25.04], [-1.87, 4.28, 26.35], [-5.96, 1.42, 6.82], [-7.94, 0.01, 7.87], [-5.95, 2.63, 8.06], [-0.0, 3.01, 7.97], [-5.96, 1.51, 9.48], [-5.96, 4.43, 9.36], [-7.94, 2.85, 10.86], [-5.95, 5.6, 10.8], [-0.0, 0.06, 10.81], [-5.96, 4.35, 12.22], [-5.96, 1.51, 12.27], [0.0, 0.01, 13.66], [-5.96, 2.78, 13.66], [0.0, 2.92, 13.66], [-5.96, 1.51, 15.06], [-5.96, 4.35, 15.1], [0.0, 2.85, 16.5], [-5.96, 5.62, 16.5], [0.0, 0.08, 16.5], [-5.96, 4.35, 17.89], [-5.96, 1.51, 17.94], [0.0, 0.01, 19.33], [-5.96, 2.78, 19.33], [0.0, 2.92, 19.33], [-5.95, 1.52, 20.73], [-5.95, 4.37, 20.78], [-0.02, 2.85, 22.16], [-6.02, 5.64, 22.16], [-7.9, 0.09, 22.17], [-5.96, 4.34, 23.55], [-5.92, 1.51, 23.62], [-0.01, 0.04, 24.98], [-5.98, 2.86, 25.0], [-7.92, 2.82, 25.07], [-5.81, 1.58, 26.45], [-5.98, 2.19, 45.02], [-1.92, 4.02, 44.97], [-4.06, 3.09, 44.03], [-7.85, 0.28, 44.01], [-1.8, 5.55, 43.98], [-5.99, 0.54, 44.13], [-4.35, 5.38, 44.1], [-0.06, 2.92, 43.9], [-5.75, 1.34, 42.45], [-2.28, 1.51, 43.24], [-6.33, 4.13, 42.55], [-1.73, 4.5, 42.35], [-3.98, 0.08, 41.44], [-0.11, 2.4, 41.31], [-1.97, 2.92, 41.19], [-6.0, 2.82, 41.24], [-3.93, 3.22, 41.33], [-7.81, 5.66, 41.22], [-5.62, 1.33, 39.97], [-2.34, 1.29, 40.12], [-6.25, 4.1, 39.73], [-1.69, 4.13, 39.73], [-3.96, 2.86, 38.68], [-7.91, 0.43, 38.63], [-1.98, 0.04, 38.55], [-5.95, 0.04, 38.55], [-4.0, 5.32, 38.48], [-7.94, 2.9, 38.43], [-5.65, 1.66, 37.37], [-2.26, 1.63, 37.38], [-6.23, 4.47, 37.0], [-1.67, 4.5, 37.01], [-3.97, 0.07, 35.96], [-0.02, 2.48, 35.9], [-1.98, 2.88, 35.83], [-5.95, 2.88, 35.83], [-3.93, 3.27, 35.75], [-7.93, 0.01, 35.7], [-5.67, 1.29, 34.65], [-2.28, 1.26, 34.64], [-6.25, 4.1, 34.28], [-1.69, 4.13, 34.27], [-3.96, 2.86, 33.23], [-7.91, 0.43, 33.17], [-1.98, 0.04, 33.1], [-5.95, 0.04, 33.1], [-4.0, 5.32, 33.02], [-7.94, 2.9, 32.97], [-5.65, 1.66, 31.91], [-2.26, 1.63, 31.92], [-6.26, 4.48, 31.61], [-1.68, 4.47, 31.63], [-3.97, 0.09, 30.47], [-7.94, 2.5, 30.46], [-2.0, 2.9, 30.42], [-5.94, 2.91, 30.42], [-3.96, 3.3, 30.36], [-7.94, 0.03, 30.32], [-5.68, 1.37, 29.17], [-2.26, 1.38, 29.16], [-6.25, 4.17, 28.96], [-1.67, 4.19, 28.98], [-3.98, 2.93, 27.77], [-7.93, 0.38, 27.81], [-2.0, 0.02, 27.74], [-5.94, 0.03, 27.74], [-3.96, 5.37, 27.84], [-0.01, 2.87, 27.7], [-2.1, 1.57, 26.44], [-6.04, 4.3, 26.34]], "relaxed_positions_A": [[-1.99, 1.42, 6.82], [-3.97, 0.01, 7.87], [-1.98, 2.63, 8.06], [-3.98, 3.01, 7.97], [-1.99, 1.51, 9.48], [-1.99, 4.43, 9.36], [-3.97, 2.85, 10.86], [-1.98, 5.6, 10.8], [-3.97, 0.06, 10.81], [-1.99, 4.35, 12.22], [-1.99, 1.51, 12.27], [-3.97, 0.01, 13.66], [-1.99, 2.78, 13.66], [-3.97, 2.92, 13.66], [-1.99, 1.51, 15.06], [-1.99, 4.35, 15.1], [-3.97, 2.85, 16.5], [-1.99, 5.62, 16.5], [-3.97, 0.08, 16.5], [-1.99, 4.35, 17.89], [-1.99, 1.51, 17.94], [-3.97, 0.01, 19.33], [-1.99, 2.78, 19.33], [-3.97, 2.92, 19.33], [-1.98, 1.52, 20.72], [-1.98, 4.36, 20.77], [-3.98, 2.86, 22.15], [-2.04, 5.64, 22.16], [-3.94, 0.06, 22.17], [-1.95, 4.34, 23.54], [-1.99, 1.5, 23.6], [-3.98, 0.04, 24.99], [-2.04, 2.85, 24.99], [-3.95, 2.98, 25.02], [-1.87, 4.27, 26.33], [-5.96, 1.42, 6.82], [-7.94, 0.01, 7.87], [-5.95, 2.63, 8.06], [-0.0, 3.01, 7.97], [-5.96, 1.51, 9.48], [-5.96, 4.43, 9.36], [-7.94, 2.85, 10.86], [-5.95, 5.6, 10.8], [-0.0, 0.06, 10.81], [-5.96, 4.35, 12.22], [-5.96, 1.51, 12.27], [0.0, 0.01, 13.66], [-5.96, 2.78, 13.66], [0.0, 2.92, 13.66], [-5.96, 1.51, 15.06], [-5.96, 4.35, 15.1], [0.0, 2.85, 16.5], [-5.96, 5.62, 16.5], [0.0, 0.08, 16.5], [-5.96, 4.35, 17.89], [-5.96, 1.51, 17.94], [0.0, 0.01, 19.33], [-5.96, 2.78, 19.33], [0.0, 2.92, 19.33], [-5.95, 1.52, 20.72], [-5.95, 4.36, 20.76], [-0.01, 2.85, 22.16], [-6.01, 5.64, 22.16], [-7.91, 0.08, 22.16], [-5.97, 4.33, 23.54], [-5.93, 1.49, 23.6], [-0.01, 0.04, 24.98], [-5.98, 2.85, 24.99], [-7.92, 2.8, 25.06], [-5.8, 1.6, 26.44], [-5.98, 2.2, 45.09], [-1.92, 4.03, 45.04], [-4.06, 3.09, 44.1], [-7.85, 0.29, 44.08], [-1.8, 5.56, 44.05], [-5.99, 0.54, 44.2], [-4.35, 5.38, 44.16], [-0.06, 2.93, 43.97], [-5.75, 1.35, 42.52], [-2.28, 1.52, 43.3], [-6.33, 4.14, 42.61], [-1.73, 4.51, 42.41], [-3.98, 0.09, 41.5], [-0.12, 2.4, 41.37], [-1.97, 2.93, 41.26], [-6.01, 2.82, 41.31], [-3.93, 3.22, 41.4], [-7.81, 5.67, 41.28], [-5.62, 1.34, 40.04], [-2.34, 1.29, 40.19], [-6.25, 4.11, 39.8], [-1.7, 4.14, 39.79], [-3.96, 2.86, 38.75], [-7.91, 0.44, 38.69], [-1.98, 0.05, 38.62], [-5.95, 0.04, 38.62], [-4.0, 5.33, 38.55], [-7.94, 2.91, 38.49], [-5.65, 1.66, 37.44], [-2.26, 1.63, 37.44], [-6.24, 4.47, 37.07], [-1.67, 4.51, 37.08], [-3.97, 0.07, 36.02], [-0.02, 2.49, 35.96], [-1.98, 2.89, 35.89], [-5.95, 2.89, 35.89], [-3.94, 3.28, 35.82], [-7.93, 0.02, 35.77], [-5.67, 1.3, 34.72], [-2.28, 1.26, 34.71], [-6.25, 4.11, 34.34], [-1.7, 4.14, 34.34], [-3.96, 2.86, 33.29], [-7.91, 0.44, 33.24], [-1.98, 0.05, 33.17], [-5.95, 0.04, 33.16], [-4.0, 5.33, 33.09], [-7.94, 2.91, 33.04], [-5.65, 1.66, 31.98], [-2.26, 1.63, 31.99], [-6.28, 4.49, 31.64], [-1.66, 4.47, 31.65], [-3.97, 0.09, 30.53], [-7.94, 2.45, 30.49], [-1.99, 2.9, 30.45], [-5.94, 2.9, 30.45], [-3.96, 3.34, 30.37], [-7.94, 0.02, 30.35], [-5.64, 1.36, 29.21], [-2.3, 1.37, 29.2], [-6.29, 4.17, 28.96], [-1.63, 4.19, 28.98], [-3.98, 2.91, 27.78], [-7.94, 0.41, 27.84], [-2.0, 0.01, 27.76], [-5.94, 0.01, 27.76], [-3.96, 5.34, 27.86], [-0.01, 2.87, 27.69], [-2.12, 1.59, 26.44], [-6.04, 4.28, 26.32]], "largest_force_eV_per_A": 0.034}, "notes_on_the_results": {"warnings": ["BaTiO₃'s bare levels, and so the dipole, are those of its partly filled plane, and may be far from a real surface's. So may the line-up, where the crystals hardly bond.", "LaFeO₃'s bare levels, and so the dipole, are those of its partly filled plane, and may be far from a real surface's. So may the line-up, where the crystals hardly bond.", "The joined cell has rearranged, moving an atom of O in BaTiO₃ by 2.8 Å, and another search could end elsewhere."]}, "run_times": ["structure search with the learned potential PET-MAD and D3 (140 atoms): 471 s on 16 vCPUs (AMD EPYC).", "r²SCAN+rVV10 potentials and edges of a bulk crystal in our DFT code, 2 runs (5 to 20 atoms): 11 to 17 s each on 16 vCPUs (AMD EPYC, Intel Xeon).", "HSE06 band edges of a bulk crystal in our DFT code, 2 runs (5 to 20 atoms): 19 to 29 s each on 16 vCPUs (AMD EPYC, Intel Xeon).", "r²SCAN+rVV10 relaxation of a slab in our DFT code, 5 runs (70 to 140 atoms): 59 to 688 s each on 16 vCPUs (AMD EPYC, Intel Xeon).", "r²SCAN+rVV10 single point of a slab in our DFT code, 2 runs (140 atoms): 284 to 335 s each on 60 vCPUs (AMD EPYC).", "r²SCAN+rVV10 single point of a slab in our DFT code, 3 runs (70 atoms): 37 to 238 s each on 16 vCPUs (AMD EPYC, Intel Xeon)."]}